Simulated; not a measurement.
{"material": "Im-3m Nb(100) on R-3 CaPtF₆(11-20)", "family": "metals on semiconductors and insulators", "design": {"substrate": "CaPtF6", "film": "Nb", "fit": 1}, "method": "One abrupt interface between two stoichiometric slabs in vacuum, at 0 K, with the film strained to the substrate. Indices are on the axes of each space group's standard setting. Each crystal was relaxed beforehand in r²SCAN+rVV10 in VASP. The learned potential PET-MAD ranked its faces and endings, and with D3 chose the arrangement, and but for magnetic metals and some other magnets set the film's thinning and inner displacements and each slab's far face, which DFT holds as they are. r²SCAN+rVV10 in our DFT code (PAW, 480 eV, dipole correction) relaxed up to 6 Å on each side of the interface, and the same atoms of each slab alone, for up to three pairs of endings. The values are those of the pair with the highest work of separation less the cost of its two cuts, which is the potential's less what the bare slabs gain in DFT. Band edges are those of the unstrained bulk crystals in HSE06, plus any spin–orbit shift from r²SCAN in VASP, lined up by the atoms' potentials in each slab's middle, and followed to the interface along any field there.", "check_against_measurements": {"summary": "The barriers were compared with published measurements on 249 pairs, whatever face was measured and with a pair's two barriers related by its measured gap, and were 0.45 eV off for electrons and 0.53 for holes (root mean square), with the largest misses on wide gaps. Their differences between two substrates under one metal beat predicting none, though for electrons only narrowly without the gaps of over 5 eV, but those between two metals on one substrate didn't: they were 0.44 eV off against 0.38, though 70% of those measured at 0.2 eV or more had the right sign. The works were compared with those of 62 pairs, mostly from liquid drops on ceramics or glass and then raised by 28% (the median by which the solid metals' calculated surface energies exceed their liquids' measured surface tensions), and were 0.76 J/m² too high on average, most of all on nitrides, SiC and diamond, and their differences were worse than predicting none (1.04 against 0.54 J/m²). The dipole is unchecked. Where two metals' barriers were calculated to differ by 0.65 eV or more, the measured difference was typically a third of that, so a ranking of metals is the calculation's, and may not hold in real contacts. The 25 electron barriers that were calculated at 0.6 eV or less, with 1.5 eV or more for holes, were 0.5 eV too low on average. About a fifth of the library was added after this comparison: most of its magnets, ordered alloys and semimetals, every crystal of over 24 atoms, and those with Pr, Nd or a noble gas. Eleven electron barriers with those metals, seven of them Cr's, were then 0.77 eV off, or 0.43 without Cr on BN, which was 2.2 eV too low. Three more were stopped unfinished.", "properties": {"electron barrier": {"bar": "missed, with an error in a change of substrate of 0.63 eV, against a bar of 0.40 and 1.31 for predicting no change", "least_change_taken_as_resolved": "0.65 eV"}, "hole barrier": {"bar": "missed, with an error in a change of substrate of 0.80 eV, against a bar of 0.40 and 1.71 for predicting no change", "least_change_taken_as_resolved": "0.8 eV"}}, "failed": {"a barrier's change between two metals on one substrate": "an error of 0.44 eV, against a bar of 0.40 and 0.38 for predicting no change", "work of separation": "an error in a change of 1.04 J/m², against a bar of 0.45 and 0.54 for predicting no change"}}, "known_limit": "Against measurements of liquid metals on crystals with a gap, this method's works of separation did worse than predicting no change. They are those of ideal, clean faces, and can be many times the measured ones, above all on diamond, SiC and nitrides. Our DFT code often warns that a k-mesh, which is shifted off Γ, lacks the crystal's symmetry. For 107 bulk crystals with that warning, the HSE06 gaps were within 0.1 eV of VASP's. Its effect on the slabs is untested.", "warnings": ["Nothing tests how far the two crystals would react in time, or whether this interface could be grown. Other faces, endings or oxygen contents can give very different values."], "caution": "Some of these results are doubtful; see the notes after them.", "substrate": {"formula": "CaPtF6", "space_group": "R-3", "lattice_lengths_A": [5.068, 5.068, 14.946], "face": "(11-20)", "cells_in_the_ending": 1, "outer_planes_before_relaxing": "F, F₂ at 0.8 Å, CaPt at 1.6 Å, F₃ at 2.4 Å (the cut goes through a plane of F₃, and leaves it partly filled, with F)", "on_the_relaxed_bare_face": "each element's outermost atom lies at a depth of 0.0 Å for F, 1.5 Å for Pt and 1.6 Å for Ca", "hse06_gap_eV": 4.65, "r2scan_rvv10_gap_without_spin_orbit_coupling_eV": 3.16, "spin_orbit_coupling_included": true, "bare_ionisation_energy_eV": 9.58, "bare_electron_affinity_eV": 4.93}, "film": {"formula": "Nb", "space_group": "Im-3m", "lattice_lengths_A": [3.294, 3.294, 3.294], "face": "(100)", "cells_in_the_ending": 1, "outer_planes_before_relaxing": "Nb, Nb at 1.6 Å", "note": "The lattice lengths are the unstrained crystal's, and the bare levels the strained film's.", "bare_work_function_eV": 3.65}, "fit": "8 cells of Nb(100) on 2 of CaPtF₆(11-20), with [02-1] along [2-201], in 87.5 Å² and 184 atoms; the film is strained by +4.8% and −3.9% in the plane and −0.1% along its normal", "values": {"electron_barrier_eV": 1.56, "hole_barrier_eV": 3.08, "work_of_separation_J_per_m2": 5.44, "shortest_distance_across_A": 1.98, "interface_dipole_eV": -2.84}, "standard_errors": {}, "definitions": {"electron_barrier_eV": "The substrate's conduction edge less the Fermi level.", "hole_barrier_eV": "The Fermi level less the substrate's valence edge.", "work_of_separation_J_per_m2": "The energy to part the interface into two relaxed slabs, with the film still strained.", "shortest_distance_across_A": "The shortest distance between an atom of the substrate and one of the film.", "interface_dipole_eV": "How far joining raises the film's levels against the substrate's, from where a common vacuum level puts them."}, "search": ["the learned potential PET-MAD, with D3's dispersion, relaxed 32 placings, and has a work of separation of 5.54 J/m² for this one", "CaPtF₆ ends, before relaxing and in one cell of its face, in F, F₂ at 0.8 Å, CaPt at 1.6 Å, F₃ at 2.4 Å (the cut goes through a plane of F₃, and leaves it partly filled, with F)"], "other_endings": [], "bonding": "shortest distance across 1.98 Å (Nb–F, the film's atom first); contacts within 1.17 times their covalent radii and 0.7 Å of both atoms' shortest: Nb–F 24.0 per nm² at 1.98–2.22 Å, Nb–Pt 10.3 per nm² at 2.56–2.92 Å", "structure": {"cell_A": [[1.333, 7.569, 0.0], [-11.555, 0.0, 0.0], [0.0, 0.0, 44.8]], "symbols": "F F F Ca Pt F F F F F F Ca Pt F F F F F F Ca Pt F F F F F F Ca Pt F F F F F F Ca Pt F F F F F F Ca Pt F F F F F F Ca Pt F F F F F F Ca Pt F F F F F F Ca Pt F F F F F F Ca Pt F F F F F F Ca Pt F F F F F F Ca Pt F F F F F F Ca Pt F F F F F F Ca Pt F F F F F F Ca Pt F F F F F F Ca Pt F F F Nb Nb Nb Nb Nb Nb Nb Nb Nb Nb Nb Nb Nb Nb Nb Nb Nb Nb Nb Nb Nb Nb Nb Nb Nb Nb Nb Nb Nb Nb Nb Nb Nb Nb Nb Nb Nb Nb Nb Nb Nb Nb Nb Nb Nb Nb Nb Nb Nb Nb Nb Nb Nb Nb Nb Nb", "substrate_atoms": 128, "positions_from_the_learned_potential_A": [[-2.37, 6.73, 7.06], [-2.61, 1.84, 7.67], [0.22, 7.05, 7.83], [-2.2, 3.83, 8.7], [-2.8, 0.06, 8.49], [-4.51, 0.66, 9.25], [-1.66, 5.9, 9.36], [-0.17, 3.25, 9.32], [-1.85, 0.89, 10.01], [-4.58, 5.45, 10.14], [-3.38, 3.14, 10.4], [-0.01, 0.01, 10.95], [-10.88, 3.78, 11.01], [-1.06, 4.4, 11.62], [0.21, 2.1, 11.83], [-2.53, 6.92, 11.97], [-4.23, 4.36, 12.63], [-2.58, 1.72, 12.68], [0.15, 6.95, 12.81], [-2.22, 3.78, 13.52], [-1.56, 7.57, 13.52], [-4.59, 0.62, 14.23], [-1.89, 5.85, 14.38], [-0.29, 3.12, 14.49], [-1.93, 0.66, 15.08], [-4.78, 5.5, 15.2], [-3.41, 3.17, 15.35], [1.33, 7.57, 16.05], [0.67, 3.78, 16.05], [-1.04, 4.4, 16.76], [0.33, 2.07, 16.91], [-2.51, 6.91, 17.02], [-4.16, 4.44, 17.62], [-2.56, 1.72, 17.73], [0.15, 6.95, 17.88], [-2.22, 3.78, 18.59], [-1.56, 7.57, 18.59], [-4.59, 0.62, 19.3], [-1.89, 5.85, 19.44], [-0.29, 3.12, 19.56], [-1.93, 0.66, 20.15], [-4.78, 5.5, 20.27], [-3.41, 3.17, 20.41], [1.33, 7.57, 21.12], [0.67, 3.78, 21.12], [-1.06, 4.35, 21.89], [0.15, 2.1, 22.1], [-2.91, 6.37, 22.36], [-4.05, 4.22, 22.74], [-3.01, 1.38, 22.36], [0.12, 6.65, 22.73], [-1.98, 3.02, 23.44], [-1.62, 7.35, 23.44], [-4.58, 0.34, 24.29], [-1.54, 5.62, 24.47], [-1.29, 2.65, 26.56], [-1.67, 0.85, 24.46], [-5.91, 4.71, 25.15], [-3.55, 3.27, 24.99], [-4.1, 5.63, 24.5], [-4.73, 2.78, 26.84], [0.05, 5.12, 26.57], [-0.8, 0.05, 26.64], [-3.09, 5.0, 26.7], [-8.15, 6.73, 7.06], [-8.39, 1.84, 7.67], [-5.56, 7.05, 7.83], [-7.98, 3.83, 8.7], [-8.58, 0.06, 8.49], [-10.29, 0.66, 9.25], [-7.43, 5.9, 9.36], [-5.95, 3.25, 9.32], [-7.62, 0.89, 10.01], [-10.35, 5.45, 10.14], [-9.15, 3.14, 10.4], [-5.79, 0.01, 10.95], [-5.1, 3.78, 11.01], [-6.84, 4.4, 11.62], [-5.57, 2.1, 11.83], [-8.3, 6.92, 11.97], [-10.01, 4.36, 12.63], [-8.36, 1.72, 12.68], [-5.63, 6.95, 12.81], [-8.0, 3.78, 13.52], [-7.33, 7.57, 13.52], [-10.37, 0.62, 14.23], [-7.67, 5.85, 14.38], [-6.07, 3.12, 14.49], [-7.71, 0.66, 15.08], [-10.56, 5.5, 15.2], [-9.18, 3.17, 15.35], [-4.44, 7.57, 16.05], [-5.11, 3.78, 16.05], [-6.82, 4.4, 16.76], [-5.44, 2.07, 16.91], [-8.29, 6.91, 17.02], [-9.93, 4.44, 17.62], [-8.33, 1.72, 17.73], [-5.63, 6.95, 17.88], [-8.0, 3.78, 18.59], [-7.33, 7.57, 18.59], [-10.37, 0.62, 19.3], [-7.67, 5.85, 19.44], [-6.07, 3.12, 19.56], [-7.71, 0.66, 20.15], [-10.56, 5.5, 20.27], [-9.18, 3.17, 20.41], [-4.44, 7.57, 21.12], [-5.11, 3.78, 21.12], [-6.77, 4.42, 21.98], [-5.59, 2.09, 22.03], [-8.13, 7.29, 22.02], [-10.0, 4.36, 22.83], [-8.15, 1.66, 23.42], [-5.68, 6.86, 23.2], [-7.5, 3.66, 23.98], [-7.48, 7.46, 23.83], [-10.58, 0.47, 24.42], [-8.27, 5.72, 24.19], [-4.44, 7.0, 26.48], [-6.95, 7.55, 25.77], [-9.53, 3.92, 25.6], [-7.18, 2.45, 25.95], [-10.47, 5.99, 24.74], [-9.57, 1.98, 26.87], [-6.86, 5.35, 27.44], [-1.91, 7.26, 26.64], [-9.05, 6.11, 26.67], [-7.73, 7.26, 37.74], [-6.81, 0.16, 36.26], [-5.17, 5.37, 34.61], [-6.81, 0.17, 32.95], [-5.21, 5.35, 31.22], [-6.82, 0.16, 29.62], [-4.8, 5.46, 27.87], [-0.07, 1.58, 37.74], [-9.37, 2.06, 36.26], [-7.72, 7.26, 34.61], [-9.36, 2.06, 32.95], [-7.71, 7.24, 31.24], [-9.41, 2.04, 29.67], [-7.73, 7.25, 27.91], [-9.68, 4.42, 37.74], [-7.42, 4.89, 36.26], [-7.11, 2.53, 34.61], [-7.42, 4.9, 32.95], [-7.13, 2.54, 31.26], [-7.42, 4.8, 29.53], [-7.12, 2.37, 27.96], [-4.57, 0.63, 37.74], [-2.31, 1.11, 36.26], [-0.67, 6.32, 34.61], [-2.31, 1.11, 32.95], [-0.65, 6.33, 31.33], [-2.33, 1.13, 29.79], [-0.61, 6.45, 28.08], [-2.62, 3.47, 37.74], [-0.37, 3.95, 36.26], [-0.06, 1.59, 34.61], [-0.36, 3.95, 32.95], [-0.03, 1.56, 31.31], [-0.34, 3.97, 29.74], [-0.26, 1.49, 28.04], [-0.68, 6.31, 37.74], [-9.98, 6.79, 36.26], [-9.67, 4.42, 34.61], [-9.98, 6.79, 32.95], [-9.65, 4.39, 31.26], [-9.94, 6.75, 29.72], [-9.83, 4.44, 27.85], [-7.12, 2.52, 37.74], [-4.87, 3.0, 36.26], [-4.56, 0.64, 34.61], [-4.86, 3.0, 32.95], [-4.6, 0.67, 31.29], [-4.83, 3.01, 29.64], [-4.53, 0.5, 28.01], [-5.18, 5.36, 37.74], [-2.92, 5.84, 36.26], [-2.61, 3.48, 34.61], [-2.92, 5.84, 32.95], [-2.62, 3.48, 31.32], [-2.88, 5.86, 29.77], [-2.45, 3.48, 28.08]], "relaxed_positions_A": [[-2.37, 6.73, 7.06], [-2.61, 1.84, 7.67], [0.22, 7.05, 7.83], [-2.2, 3.83, 8.7], [-2.8, 0.06, 8.49], [-4.51, 0.66, 9.25], [-1.66, 5.9, 9.36], [-0.17, 3.25, 9.32], [-1.85, 0.89, 10.01], [-4.58, 5.45, 10.14], [-3.38, 3.14, 10.4], [-0.01, 0.01, 10.95], [-10.88, 3.78, 11.01], [-1.06, 4.4, 11.62], [0.21, 2.1, 11.83], [-2.53, 6.92, 11.97], [-4.23, 4.36, 12.63], [-2.58, 1.72, 12.68], [0.15, 6.95, 12.81], [-2.22, 3.78, 13.52], [-1.56, 7.57, 13.52], [-4.59, 0.62, 14.23], [-1.89, 5.85, 14.38], [-0.29, 3.12, 14.49], [-1.93, 0.66, 15.08], [-4.78, 5.5, 15.2], [-3.41, 3.17, 15.35], [1.33, 7.57, 16.05], [0.67, 3.78, 16.05], [-1.04, 4.4, 16.76], [0.33, 2.07, 16.91], [-2.51, 6.91, 17.02], [-4.16, 4.44, 17.62], [-2.56, 1.72, 17.73], [0.15, 6.95, 17.88], [-2.22, 3.78, 18.59], [-1.56, 7.57, 18.59], [-4.59, 0.62, 19.3], [-1.89, 5.85, 19.44], [-0.29, 3.12, 19.56], [-1.93, 0.66, 20.15], [-4.78, 5.5, 20.27], [-3.41, 3.17, 20.41], [1.33, 7.57, 21.12], [0.67, 3.78, 21.12], [-1.05, 4.27, 21.86], [0.29, 2.1, 22.06], [-2.86, 6.55, 22.35], [-4.22, 4.33, 22.76], [-2.61, 1.71, 22.43], [0.04, 6.57, 22.64], [-1.57, 3.02, 23.8], [-1.49, 7.43, 23.48], [-4.43, 0.5, 24.44], [-1.65, 5.2, 24.38], [-1.13, 2.55, 26.48], [-1.33, 0.72, 24.46], [-5.37, 4.81, 25.64], [-3.48, 2.97, 24.95], [-3.81, 5.83, 24.42], [-4.56, 2.51, 26.71], [0.3, 5.11, 26.47], [-0.64, -0.01, 26.72], [-2.95, 4.77, 26.68], [-8.15, 6.73, 7.06], [-8.39, 1.84, 7.67], [-5.56, 7.05, 7.83], [-7.98, 3.83, 8.7], [-8.58, 0.06, 8.49], [-10.29, 0.66, 9.25], [-7.43, 5.9, 9.36], [-5.95, 3.25, 9.32], [-7.62, 0.89, 10.01], [-10.35, 5.45, 10.14], [-9.15, 3.14, 10.4], [-5.79, 0.01, 10.95], [-5.1, 3.78, 11.01], [-6.84, 4.4, 11.62], [-5.57, 2.1, 11.83], [-8.3, 6.92, 11.97], [-10.01, 4.36, 12.63], [-8.36, 1.72, 12.68], [-5.63, 6.95, 12.81], [-8.0, 3.78, 13.52], [-7.33, 7.57, 13.52], [-10.37, 0.62, 14.23], [-7.67, 5.85, 14.38], [-6.07, 3.12, 14.49], [-7.71, 0.66, 15.08], [-10.56, 5.5, 15.2], [-9.18, 3.17, 15.35], [-4.44, 7.57, 16.05], [-5.11, 3.78, 16.05], [-6.82, 4.4, 16.76], [-5.44, 2.07, 16.91], [-8.29, 6.91, 17.02], [-9.93, 4.44, 17.62], [-8.33, 1.72, 17.73], [-5.63, 6.95, 17.88], [-8.0, 3.78, 18.59], [-7.33, 7.57, 18.59], [-10.37, 0.62, 19.3], [-7.67, 5.85, 19.44], [-6.07, 3.12, 19.56], [-7.71, 0.66, 20.15], [-10.56, 5.5, 20.27], [-9.18, 3.17, 20.41], [-4.44, 7.57, 21.12], [-5.11, 3.78, 21.12], [-6.77, 4.41, 21.92], [-5.44, 2.07, 21.97], [-9.04, 6.72, 22.62], [-10.03, 4.25, 22.84], [-7.92, 1.92, 23.11], [-5.41, 6.91, 23.07], [-7.41, 3.82, 24.03], [-7.05, 7.74, 23.86], [-10.04, 0.88, 24.78], [-7.64, 5.95, 24.57], [-4.18, 6.87, 26.57], [-6.49, 7.56, 26.43], [-9.24, 3.97, 25.56], [-6.98, 2.56, 25.89], [-10.02, 6.32, 24.53], [-9.42, 1.87, 26.77], [-6.86, 5.2, 27.48], [-1.72, 7.08, 26.58], [-8.98, 6.09, 26.82], [-7.59, 7.12, 37.73], [-6.67, 0.03, 36.26], [-5.03, 5.24, 34.6], [-6.67, 0.04, 32.95], [-5.04, 5.22, 31.28], [-6.64, -0.02, 29.69], [-4.79, 5.15, 27.66], [0.08, 1.45, 37.73], [-9.22, 1.92, 36.26], [-7.58, 7.13, 34.6], [-9.22, 1.93, 32.95], [-7.57, 7.1, 31.27], [-9.22, 1.94, 29.66], [-7.57, 7.15, 28.03], [-9.53, 4.29, 37.73], [-7.28, 4.76, 36.26], [-6.97, 2.4, 34.6], [-7.28, 4.77, 32.95], [-6.97, 2.39, 31.28], [-7.27, 4.63, 29.58], [-6.94, 2.17, 27.93], [-4.42, 0.5, 37.73], [-2.17, 0.98, 36.26], [-0.53, 6.19, 34.6], [-2.17, 0.98, 32.95], [-0.5, 6.18, 31.34], [-2.17, 0.98, 29.79], [-0.49, 6.24, 28.05], [-2.48, 3.34, 37.73], [-0.22, 3.82, 36.26], [0.08, 1.46, 34.6], [-0.22, 3.82, 32.95], [0.12, 1.45, 31.33], [-0.21, 3.83, 29.72], [-0.1, 1.43, 28.05], [-0.53, 6.18, 37.73], [-9.84, 6.66, 36.26], [-9.53, 4.29, 34.6], [-9.83, 6.66, 32.95], [-9.5, 4.26, 31.3], [-9.82, 6.61, 29.74], [-9.7, 4.26, 27.72], [-6.98, 2.39, 37.73], [-4.72, 2.87, 36.26], [-4.41, 0.51, 34.6], [-4.72, 2.87, 32.95], [-4.41, 0.52, 31.3], [-4.71, 2.84, 29.61], [-4.33, 0.31, 28.0], [-5.03, 5.23, 37.73], [-2.78, 5.71, 36.26], [-2.47, 3.35, 34.6], [-2.78, 5.71, 32.95], [-2.49, 3.35, 31.34], [-2.74, 5.67, 29.74], [-2.34, 3.28, 28.04]], "largest_force_eV_per_A": 0.122}, "notes_on_the_results": {"warnings": ["Alone, the slab of CaPtF₆ has states deep in its gap, as a face that isn't fully reconstructed does. Its bare levels, the dipole and the work may therefore be far from a real surface's, and so may the line-up where the crystals hardly bond.", "The joined cell has rearranged, moving an atom of F in CaPtF₆ by 4.3 Å, and another search could end elsewhere.", "The crystals have begun to react or mix, and the values include that. These atoms have lost at least half of their shortest bonds to their own crystal, and are bonded to the other: 10 F of CaPtF₆ (from Pt to Nb) and 2 Pt of CaPtF₆ (from F to Nb)."]}, "run_times": ["structure search with the learned potential PET-MAD and D3 (184 atoms): 665 s on 16 vCPUs (AMD EPYC).", "r²SCAN+rVV10 potentials and edges of a bulk crystal in our DFT code (8 atoms): 10 s on 16 vCPUs (Intel Xeon).", "HSE06 band edges of a bulk crystal in our DFT code (8 atoms): 7 s on 16 vCPUs (AMD EPYC).", "r²SCAN+rVV10 relaxation of a slab in our DFT code, 4 runs (56 to 184 atoms): 33 to 2,136 s each on 16 vCPUs (AMD EPYC, Intel Xeon).", "r²SCAN+rVV10 single point of a slab in our DFT code (184 atoms): 383 s on 60 vCPUs (Intel Xeon).", "r²SCAN+rVV10 single point of a slab in our DFT code, 2 runs (56 to 128 atoms): 28 to 138 s each on 16 vCPUs (AMD EPYC)."]}